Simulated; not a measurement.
{"material": "C2/m Ga₂O₃(100) on Fd-3m ZnRh₂O₄(100)", "family": "junctions of semiconductors and insulators", "design": {"substrate": "ZnRh2O4", "film": "Ga2O3", "fit": 1}, "method": "One abrupt interface between two stoichiometric slabs in vacuum, at 0 K, with the film strained to the substrate. Indices are on the axes of each space group's standard setting. Each crystal was relaxed beforehand in r²SCAN+rVV10 in VASP. The learned potential PET-MAD ranked its faces and endings, and with D3 chose the arrangement, and but for magnetic metals and some other magnets set the film's thinning and inner displacements and each slab's far face, which DFT holds as they are. r²SCAN+rVV10 in our DFT code (PAW, 480 eV, dipole correction) relaxed up to 6 Å on each side of the interface, and the same atoms of each slab alone, for up to three pairs of endings. The values are those of the pair with the highest work of separation less the cost of its two cuts, which is the potential's less what the bare slabs gain in DFT. Band edges are those of the unstrained bulk crystals in HSE06, plus any spin–orbit shift from r²SCAN in VASP, lined up by the atoms' potentials in each slab's middle, and followed to the interface along any field there.", "check_against_measurements": {"summary": "The valence offsets were compared with published measurements on 103 pairs, whatever face was measured, and the conduction offsets on 40, many of them derived from measured gaps. They were 0.91 and 0.93 eV off (root mean square). Half of the valence offsets were within 0.38 eV, but 19 missed by over 1 eV, and the worst by 3.9 eV. Sorted afterwards, those with a face that is said to be made neutral by a partly filled plane, or with a warning of a field, did no better than predicting no change, and those with a gap of over 6 eV were about 1.2 eV off. The work and the dipole are unchecked. About a fifth of the library was added after this comparison: most of its magnets, ordered alloys and semimetals, every crystal of over 24 atoms, and those with Pr, Nd or a noble gas.", "properties": {"valence offset": {"bar": "missed, with a mean error in a change of 0.92 eV, against a bar of 0.35 and 1.76 for predicting no change", "least_change_taken_as_resolved": "0.95 eV"}, "conduction offset": {"bar": "missed, with a mean error in a change of 0.70 eV, against a bar of 0.35 and 1.42 for predicting no change", "least_change_taken_as_resolved": "0.95 eV"}}}, "known_limit": "Our DFT code often warns that a k-mesh, which is shifted off Γ, lacks the crystal's symmetry. For 107 bulk crystals with that warning, the HSE06 gaps were within 0.1 eV of VASP's. Its effect on the slabs is untested.", "warnings": ["Nothing tests how far the two crystals would react in time, or whether this interface could be grown. Other faces, endings or oxygen contents can give very different values."], "caution": "Some of these results are doubtful; see the notes after them.", "substrate": {"formula": "ZnRh2O4", "space_group": "Fd-3m", "lattice_lengths_A": [8.506, 8.506, 8.506], "face": "(100)", "cells_in_the_ending": 1, "outer_planes_before_relaxing": "RhO₂, Zn at 1.1 Å, Rh₂O₄ at 2.2 Å (the cut goes through a plane of Rh₂O₄, and leaves it partly filled, with RhO₂)", "on_the_relaxed_bare_face": "each element's outermost atom lies at a depth of 0.0 Å for O, 0.3 Å for Rh and 1.4 Å for Zn", "hse06_gap_eV": 2.93, "r2scan_rvv10_gap_without_spin_orbit_coupling_eV": 1.38, "spin_orbit_coupling_included": true, "bare_ionisation_energy_eV": 6.65, "bare_electron_affinity_eV": 3.72}, "film": {"formula": "Ga2O3", "space_group": "C2/m", "lattice_lengths_A": [12.235, 3.04, 5.807], "face": "(100)", "cells_in_the_ending": 1, "outer_planes_before_relaxing": "GaO₂, Ga at 1.0 Å, O₂ at 2.1 Å", "on_the_relaxed_bare_face": "each element's outermost atom lies at a depth of 0.0 Å for O and 0.3 Å for Ga", "note": "The lattice lengths are the unstrained crystal's, and the bare levels the strained film's.", "hse06_gap_eV": 4.17, "r2scan_rvv10_gap_without_spin_orbit_coupling_eV": 2.97, "spin_orbit_coupling_included": true, "bare_ionisation_energy_eV": 8.13, "bare_electron_affinity_eV": 3.97}, "fit": "2 cells of Ga₂O₃(100) on 1 of ZnRh₂O₄(100), with [010] along [011], in 36.2 Å² and 157 atoms; the film is strained by +3.6% and −1.1% in the plane and −1.3% along its normal", "values": {"valence_offset_eV": -1.27, "conduction_offset_eV": -0.04, "work_of_separation_J_per_m2": 1.38, "shortest_distance_across_A": 1.95, "interface_dipole_eV": 0.21, "alignment": "between types I and II, as the two conduction edges are nearly level"}, "standard_errors": {}, "definitions": {"valence_offset_eV": "The film's valence edge less the substrate's.", "conduction_offset_eV": "The film's conduction edge less the substrate's.", "work_of_separation_J_per_m2": "The energy to part the interface into two relaxed slabs, with the film still strained.", "shortest_distance_across_A": "The shortest distance between an atom of the substrate and one of the film.", "interface_dipole_eV": "How far joining raises the film's levels against the substrate's, from where a common vacuum level puts them."}, "search": ["the learned potential PET-MAD, with D3's dispersion, relaxed 32 placings, and has a work of separation of 1.34 J/m² for this one", "ZnRh₂O₄ ends, before relaxing and in one cell of its face, in RhO₂, Zn at 1.1 Å, Rh₂O₄ at 2.2 Å (the cut goes through a plane of Rh₂O₄, and leaves it partly filled, with RhO₂)", "Ga₂O₃ ends, before relaxing and in one cell of its face, in GaO₂, Ga at 1.0 Å, O₂ at 2.1 Å"], "other_endings": [], "bonding": "shortest distance across 1.95 Å (Ga–O, the film's atom first); contacts within 1.17 times their covalent radii and 0.7 Å of both atoms' shortest: Ga–O 2.8 per nm² at 1.95 Å, O–Rh 2.8 per nm² at 2.02 Å", "structure": {"cell_A": [[6.014, 0.0, 0.0], [0.0, 6.014, 0.0], [0.0, 0.0, 60.48]], "symbols": "O Rh O Zn O O Rh Rh O O Zn O O Rh Rh O O Zn O O Rh Rh O O Zn O O Rh Rh O O Zn O O Rh Rh O O Zn O O Rh Rh O O Zn O O Rh Rh O O Zn O O Rh Rh O O Zn O O Rh Rh O O Zn O O Rh Rh O O Zn O Rh O O O Ga Ga O O Ga Ga O O O O Ga Ga O O Ga Ga O O O O Ga Ga O O Ga Ga O O O O Ga Ga O O Ga Ga O O O O Ga Ga O O Ga Ga O O O O Ga Ga O O Ga Ga O O O O Ga Ga O O Ga Ga O O O O Ga Ga O O Ga Ga O O", "substrate_atoms": 77, "positions_from_the_learned_potential_A": [[1.67, 3.44, 6.67], [0.31, 4.63, 7.01], [4.83, 5.68, 7.12], [2.68, 2.93, 8.12], [6.01, 1.28, 9.04], [0.01, 4.56, 9.0], [4.53, 5.96, 8.99], [1.45, 5.94, 9.04], [2.99, 4.58, 9.14], [2.98, 1.32, 9.08], [5.99, 2.85, 10.12], [1.64, 0.0, 11.09], [4.38, 0.01, 11.09], [3.0, 1.5, 11.15], [3.01, 4.51, 11.16], [4.38, 3.0, 11.24], [1.62, 3.0, 11.24], [6.0, 6.01, 12.21], [3.01, 4.39, 13.2], [3.01, 1.62, 13.2], [1.5, 3.01, 13.28], [4.51, 3.01, 13.28], [0.0, 1.62, 13.36], [0.0, 4.39, 13.36], [3.01, 0.0, 14.34], [4.63, 3.01, 15.32], [1.39, 3.01, 15.32], [0.0, 4.51, 15.4], [0.0, 1.5, 15.4], [1.39, 0.0, 15.49], [4.63, 0.0, 15.49], [3.01, 3.01, 16.47], [6.01, 1.39, 17.45], [6.01, 4.63, 17.45], [4.51, 0.0, 17.53], [1.5, 0.0, 17.53], [3.01, 4.63, 17.61], [3.01, 1.39, 17.61], [0.0, 3.01, 18.59], [1.62, 0.0, 19.58], [4.39, 0.0, 19.58], [3.01, 1.5, 19.66], [3.01, 4.51, 19.66], [4.39, 3.01, 19.74], [1.62, 3.01, 19.74], [0.0, 0.0, 20.72], [3.01, 4.39, 21.7], [3.01, 1.62, 21.7], [1.5, 3.01, 21.78], [4.51, 3.01, 21.78], [0.0, 1.62, 21.87], [0.0, 4.39, 21.87], [3.01, 0.0, 22.85], [4.63, 3.01, 23.83], [1.39, 3.01, 23.83], [6.01, 4.51, 23.91], [0.0, 1.5, 23.91], [1.39, 0.0, 23.99], [4.63, 0.0, 23.99], [3.01, 2.99, 24.98], [0.01, 1.36, 25.95], [0.01, 4.62, 25.95], [4.51, 6.01, 26.03], [1.51, 6.0, 26.04], [3.01, 4.64, 26.1], [3.01, 1.37, 26.09], [0.12, 2.98, 27.09], [1.69, 5.98, 28.1], [4.43, 6.0, 28.06], [3.05, 1.51, 28.18], [3.08, 4.44, 28.15], [4.45, 3.01, 28.16], [1.73, 2.99, 28.12], [0.08, 5.69, 29.04], [3.24, 1.73, 30.06], [4.31, 3.21, 30.2], [5.62, 4.6, 30.42], [5.77, 4.43, 53.81], [5.77, 1.86, 53.79], [1.26, 3.15, 53.54], [5.77, 0.13, 53.0], [1.26, 0.12, 51.93], [1.26, 3.18, 51.65], [5.77, 3.14, 50.62], [4.27, 0.24, 49.99], [5.77, 1.47, 49.85], [5.77, 4.82, 49.78], [1.26, 0.05, 47.99], [4.27, 3.35, 47.9], [5.77, 4.59, 47.82], [1.26, 1.69, 47.06], [5.77, 1.64, 46.01], [5.77, 4.74, 45.91], [1.26, 4.69, 44.85], [5.77, 1.79, 44.09], [1.26, 3.03, 44.02], [1.26, 0.31, 43.93], [5.77, 1.56, 42.12], [5.77, 4.86, 42.04], [1.26, 0.09, 41.96], [5.77, 3.2, 41.2], [1.26, 3.15, 40.15], [1.26, 0.23, 40.04], [5.77, 0.18, 38.99], [4.27, 3.3, 38.23], [5.77, 4.54, 38.15], [5.77, 1.82, 38.07], [1.25, 3.07, 36.26], [4.28, 0.4, 36.18], [5.77, 1.64, 36.08], [1.24, 4.73, 35.4], [5.77, 4.7, 34.31], [5.77, 1.77, 34.13], [1.28, 1.8, 33.07], [5.84, 4.82, 32.36], [1.3, 0.1, 32.25], [1.31, 3.49, 32.28], [2.76, 4.43, 53.81], [2.76, 1.86, 53.79], [4.27, 3.15, 53.54], [2.76, 0.13, 53.0], [4.27, 0.12, 51.93], [4.27, 3.18, 51.65], [2.76, 3.14, 50.62], [1.26, 0.24, 49.99], [2.76, 1.47, 49.85], [2.76, 4.82, 49.78], [4.27, 0.05, 47.99], [1.26, 3.35, 47.9], [2.76, 4.59, 47.82], [4.27, 1.69, 47.06], [2.76, 1.64, 46.01], [2.76, 4.74, 45.91], [4.27, 4.69, 44.85], [2.77, 1.79, 44.09], [4.27, 3.03, 44.02], [4.27, 0.31, 43.93], [2.76, 1.56, 42.12], [2.76, 4.86, 42.04], [4.27, 0.09, 41.96], [2.76, 3.2, 41.2], [4.27, 3.15, 40.15], [4.27, 0.23, 40.04], [2.76, 0.18, 38.99], [1.26, 3.3, 38.23], [2.77, 4.54, 38.15], [2.76, 1.82, 38.07], [4.28, 3.07, 36.26], [1.25, 0.39, 36.19], [2.76, 1.62, 36.09], [4.3, 4.74, 35.4], [2.77, 4.7, 34.41], [2.75, 1.76, 34.18], [4.24, 1.66, 33.13], [2.74, 4.78, 32.54], [4.23, 6.0, 32.33], [4.18, 3.35, 32.23]], "relaxed_positions_A": [[1.67, 3.44, 6.67], [0.31, 4.63, 7.01], [4.83, 5.68, 7.12], [2.68, 2.93, 8.12], [6.01, 1.28, 9.04], [0.01, 4.56, 9.0], [4.53, 5.96, 8.99], [1.45, 5.94, 9.04], [2.99, 4.58, 9.14], [2.98, 1.32, 9.08], [5.99, 2.85, 10.12], [1.64, 0.0, 11.09], [4.38, 0.01, 11.09], [3.0, 1.5, 11.15], [3.01, 4.51, 11.16], [4.38, 3.0, 11.24], [1.62, 3.0, 11.24], [6.0, 6.01, 12.21], [3.01, 4.39, 13.2], [3.01, 1.62, 13.2], [1.5, 3.01, 13.28], [4.51, 3.01, 13.28], [0.0, 1.62, 13.36], [0.0, 4.39, 13.36], [3.01, 0.0, 14.34], [4.63, 3.01, 15.32], [1.39, 3.01, 15.32], [0.0, 4.51, 15.4], [0.0, 1.5, 15.4], [1.39, 0.0, 15.49], [4.63, 0.0, 15.49], [3.01, 3.01, 16.47], [6.01, 1.39, 17.45], [6.01, 4.63, 17.45], [4.51, 0.0, 17.53], [1.5, 0.0, 17.53], [3.01, 4.63, 17.61], [3.01, 1.39, 17.61], [0.0, 3.01, 18.59], [1.62, 0.0, 19.58], [4.39, 0.0, 19.58], [3.01, 1.5, 19.66], [3.01, 4.51, 19.66], [4.39, 3.01, 19.74], [1.62, 3.01, 19.74], [0.0, 0.0, 20.72], [3.01, 4.39, 21.7], [3.01, 1.62, 21.7], [1.5, 3.01, 21.78], [4.51, 3.01, 21.78], [0.0, 1.62, 21.87], [0.0, 4.39, 21.87], [3.01, 0.0, 22.85], [4.63, 3.01, 23.83], [1.39, 3.01, 23.83], [6.01, 4.51, 23.91], [0.0, 1.5, 23.91], [1.39, 0.0, 23.99], [4.63, 0.0, 23.99], [3.0, 2.99, 24.98], [0.01, 1.36, 25.94], [0.01, 4.62, 25.95], [4.52, 6.01, 26.03], [1.52, 6.01, 26.04], [3.01, 4.64, 26.12], [3.01, 1.37, 26.1], [0.12, 2.98, 27.06], [1.7, 5.99, 28.09], [4.45, 6.0, 28.06], [3.06, 1.5, 28.19], [3.1, 4.43, 28.14], [4.47, 2.99, 28.18], [1.75, 2.97, 28.06], [0.1, 5.68, 29.04], [3.24, 1.71, 30.05], [4.33, 3.19, 30.22], [5.6, 4.6, 30.44], [5.77, 4.44, 53.81], [5.77, 1.87, 53.78], [1.26, 3.16, 53.53], [5.77, 0.14, 53.0], [1.26, 0.13, 51.92], [1.26, 3.19, 51.64], [5.77, 3.15, 50.61], [4.27, 0.25, 49.98], [5.77, 1.48, 49.84], [5.77, 4.83, 49.78], [1.26, 0.06, 47.98], [4.27, 3.36, 47.89], [5.77, 4.61, 47.82], [1.26, 1.7, 47.06], [5.77, 1.66, 46.0], [5.77, 4.75, 45.9], [1.26, 4.7, 44.85], [5.77, 1.8, 44.09], [1.26, 3.05, 44.01], [1.26, 0.33, 43.92], [5.77, 1.57, 42.12], [5.77, 4.87, 42.03], [1.26, 0.1, 41.95], [5.77, 3.21, 41.19], [1.26, 3.17, 40.14], [1.26, 0.25, 40.04], [5.77, 0.2, 38.98], [4.27, 3.31, 38.22], [5.77, 4.56, 38.14], [5.77, 1.84, 38.06], [1.25, 3.08, 36.26], [4.28, 0.41, 36.18], [5.78, 1.65, 36.08], [1.24, 4.75, 35.4], [5.78, 4.71, 34.32], [5.78, 1.77, 34.13], [1.28, 1.81, 33.07], [5.84, 4.83, 32.37], [1.29, 0.12, 32.25], [1.32, 3.51, 32.29], [2.77, 4.44, 53.81], [2.76, 1.87, 53.78], [4.27, 3.16, 53.53], [2.77, 0.14, 53.0], [4.27, 0.13, 51.92], [4.27, 3.19, 51.64], [2.76, 3.15, 50.61], [1.26, 0.25, 49.98], [2.76, 1.48, 49.84], [2.76, 4.83, 49.78], [4.27, 0.06, 47.98], [1.26, 3.36, 47.89], [2.76, 4.61, 47.82], [4.27, 1.7, 47.06], [2.77, 1.66, 46.0], [2.76, 4.75, 45.9], [4.27, 4.7, 44.85], [2.77, 1.8, 44.09], [4.27, 3.05, 44.01], [4.27, 0.33, 43.92], [2.76, 1.57, 42.12], [2.76, 4.87, 42.03], [4.27, 0.1, 41.95], [2.77, 3.21, 41.19], [4.27, 3.17, 40.14], [4.27, 0.25, 40.04], [2.76, 0.2, 38.98], [1.26, 3.31, 38.22], [2.77, 4.56, 38.14], [2.77, 1.84, 38.06], [4.28, 3.08, 36.26], [1.25, 0.4, 36.2], [2.76, 1.63, 36.09], [4.3, 4.75, 35.4], [2.77, 4.71, 34.41], [2.75, 1.77, 34.18], [4.25, 1.67, 33.14], [2.74, 4.8, 32.54], [4.24, 6.01, 32.35], [4.2, 3.35, 32.23]], "largest_force_eV_per_A": 0.033}, "notes_on_the_results": {"warnings": ["Alone, the slab of ZnRh₂O₄ has states deep in its gap, as a face that isn't fully reconstructed does. Its bare levels, the dipole and the work may therefore be far from a real surface's, and so may the line-up where the crystals hardly bond."]}, "run_times": ["structure search with the learned potential PET-MAD and D3 (157 atoms): 424 s on 16 vCPUs (AMD EPYC).", "r²SCAN+rVV10 potentials and edges of a bulk crystal in our DFT code, 2 runs (10 to 14 atoms): 6 to 10 s each on 16 vCPUs (AMD EPYC).", "HSE06 band edges of a bulk crystal in our DFT code, 2 runs (10 to 14 atoms): 10 to 31 s each on 16 vCPUs (AMD EPYC, Intel Xeon).", "r²SCAN+rVV10 relaxation of a slab in our DFT code, 3 runs (77 to 157 atoms): 84 to 807 s each on 16 vCPUs (AMD EPYC).", "r²SCAN+rVV10 single point of a slab in our DFT code, 3 runs (77 to 157 atoms): 39 to 215 s each on 16 vCPUs (AMD EPYC)."]}